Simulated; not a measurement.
{"formula": "Hf8Rh3Ag", "space_group": "P4/mmm", "property": "plasma frequency and Fermi velocity", "method": {"name": "r²SCAN", "program": "The DFT code and BoltzTraP2 26.3.1", "known_error": "In our tests on 28 metals, its plasma frequencies missed the measured ones by 13% in the median and were mostly too high, most of all in the magnets Fe and FeSn, at 1.7 and 2.6 times the measured."}, "notes": ["BoltzTraP2 interpolated the bands from 1530 irreducible k-points. The sums over the Fermi surface are at 300 K, without spin–orbit coupling. The plasma frequency is Drude's, unscreened. All electrons are taken to have one mean free path λ, which isn't calculated. Correlations that make electrons heavier are left out."], "structure": {"cell": {"a": 3.239, "c": 21.809}, "sites": [["Hf", "2g", 0, 0, 0.1672], ["Hf", "2g", 0, 0, 0.3184], ["Hf", "2h", 0.5, 0.5, 0.0754], ["Hf", "2h", 0.5, 0.5, 0.4112], ["Rh", "1a", 0, 0, 0], ["Rh", "2h", 0.5, 0.5, 0.2426], ["Ag", "1b", 0, 0, 0.5]], "relaxed_in": "r²SCAN", "starting_structure": "a guess, made by putting other elements into another crystal's structure, and relaxing or resizing it with learned potentials"}, "values": {"plasma_frequency_eV": 3.59, "rms_fermi_velocity_1e5_m_per_s": 3.95, "resistivity_times_mean_free_path_1e-16_ohm_m2": 16.3, "lowest_plasma_frequency_eV": 2.11, "highest_plasma_frequency_eV": 4.14, "resistivity_times_mean_free_path_along_best_axis_1e-16_ohm_m2": 12.4, "resistivity_times_mean_free_path_along_worst_axis_1e-16_ohm_m2": 41.9}, "ground_state": {"method": "r²SCAN", "program": "dft", "energy_above_hull_meV_per_atom": 0, "magnetic_order": "none"}, "notes_on_the_results": {"notes": ["The plasma frequency is 4.14 eV in the ab plane and 2.11 along c, with a root mean square of 3.59. On their own k-mesh, these sums have 0.60 states per eV and atom at the Fermi level.", "The resistivity times λ is 12.4 × 10⁻¹⁶ Ω m² in the ab plane and 41.9 along c, with a harmonic mean of 16.3."]}, "run_times": {"this_property": ["r²SCAN single point with band energies (12 atoms, 196 k-points, bands at 56 k-points): 53 s on 4 vCPUs (Intel Xeon).", "r²SCAN single point with band energies, 9 runs (12 atoms, 196 k-points): from 13 s (bands at 108 k-points) to 98 s (bands at 320 k-points) on 16 vCPUs (AMD EPYC), summing to 6.0 min.", "BoltzTraP2, band interpolation and Boltzmann transport, 5 runs (12 atoms, 11 bands): from 4 s (56 irreducible k-points) to 18 s (1,530 irreducible k-points) on 4 vCPUs (Intel Xeon), summing to 37 s.", "Together these used 1.7 vCPU-hours."]}}